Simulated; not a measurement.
{"material": "P6₃/mmc SrIn₂P₂(0001) on P-3m1 Rb₂PtC₂(11-20)", "family": "junctions of semiconductors and insulators", "design": {"substrate": "Rb2PtC2", "film": "SrIn2P2", "fit": 1}, "method": "One abrupt interface between two stoichiometric slabs in vacuum, at 0 K, with the film strained to the substrate. Indices are on the axes of each space group's standard setting. Each crystal was relaxed beforehand in r²SCAN+rVV10 in VASP. The learned potential PET-MAD ranked its faces and endings, and with D3 chose the arrangement, and but for magnetic metals and some other magnets set the film's thinning and inner displacements and each slab's far face, which DFT holds as they are. r²SCAN+rVV10 in our DFT code (PAW, 480 eV, dipole correction) relaxed up to 6 Å on each side of the interface, and the same atoms of each slab alone, for up to three pairs of endings. The values are those of the pair with the highest work of separation less the cost of its two cuts, which is the potential's less what the bare slabs gain in DFT. Band edges are those of the unstrained bulk crystals in HSE06, plus any spin–orbit shift from r²SCAN in VASP, lined up by the atoms' potentials in each slab's middle, and followed to the interface along any field there.", "check_against_measurements": {"summary": "The valence offsets were compared with published measurements on 103 pairs, whatever face was measured, and the conduction offsets on 40, many of them derived from measured gaps. They were 0.91 and 0.93 eV off (root mean square). Half of the valence offsets were within 0.38 eV, but 19 missed by over 1 eV, and the worst by 3.9 eV. Sorted afterwards, those with a face that is said to be made neutral by a partly filled plane, or with a warning of a field, did no better than predicting no change, and those with a gap of over 6 eV were about 1.2 eV off. The work and the dipole are unchecked. About a fifth of the library was added after this comparison: most of its magnets, ordered alloys and semimetals, every crystal of over 24 atoms, and those with Pr, Nd or a noble gas.", "properties": {"valence offset": {"bar": "missed, with a mean error in a change of 0.92 eV, against a bar of 0.35 and 1.76 for predicting no change", "least_change_taken_as_resolved": "0.95 eV"}, "conduction offset": {"bar": "missed, with a mean error in a change of 0.70 eV, against a bar of 0.35 and 1.42 for predicting no change", "least_change_taken_as_resolved": "0.95 eV"}}}, "warnings": ["Nothing tests how far the two crystals would react in time, or whether this interface could be grown. Other faces, endings or oxygen contents can give very different values."], "caution": "Some of these results are doubtful; see the notes after them.", "substrate": {"formula": "Rb2PtC2", "space_group": "P-3m1", "lattice_lengths_A": [5.352, 5.352, 5.191], "face": "(11-20)", "cells_in_the_ending": 1, "outer_planes_before_relaxing": "Rb₂PtC₂, Rb₂PtC₂ at 2.7 Å", "on_the_relaxed_bare_face": "each element's outermost atom lies at a depth of 0.0 Å for Rb, 0.2 Å for C and 0.2 Å for Pt", "hse06_gap_eV": 1.49, "r2scan_rvv10_gap_without_spin_orbit_coupling_eV": 1.19, "spin_orbit_coupling_included": true, "bare_ionisation_energy_eV": 2.98, "bare_electron_affinity_eV": 1.49}, "film": {"formula": "SrIn2P2", "space_group": "P6_3/mmc", "lattice_lengths_A": [4.108, 4.108, 17.88], "face": "(0001)", "cells_in_the_ending": 1, "outer_planes_before_relaxing": "In, P at 1.1 Å", "on_the_relaxed_bare_face": "each element's outermost atom lies at a depth of 0.0 Å for In, 1.4 Å for P and 3.7 Å for Sr", "note": "The lattice lengths are the unstrained crystal's, and the bare levels the strained film's.", "hse06_gap_eV": 1.0, "r2scan_rvv10_gap_without_spin_orbit_coupling_eV": 0.78, "spin_orbit_coupling_included": true, "bare_ionisation_energy_eV": 4.48, "bare_electron_affinity_eV": 3.48}, "fit": "7 cells of SrIn₂P₂(0001) on 2 of Rb₂PtC₂(11-20), with [1-540] along [0001], in 96.2 Å² and 195 atoms; the film is strained by −1.5% and −4.5% in the plane and +2.0% along its normal", "values": {"valence_offset_eV": 0.88, "conduction_offset_eV": 0.39, "work_of_separation_J_per_m2": 1.05, "shortest_distance_across_A": 2.44, "interface_dipole_eV": 2.38, "alignment": "staggered (type II), with the lower conduction edge in Rb₂PtC₂ and the higher valence edge in SrIn₂P₂"}, "standard_errors": {}, "definitions": {"valence_offset_eV": "The film's valence edge less the substrate's.", "conduction_offset_eV": "The film's conduction edge less the substrate's.", "work_of_separation_J_per_m2": "The energy to part the interface into two relaxed slabs, with the film still strained.", "shortest_distance_across_A": "The shortest distance between an atom of the substrate and one of the film.", "interface_dipole_eV": "How far joining raises the film's levels against the substrate's, from where a common vacuum level puts them."}, "search": ["the learned potential PET-MAD, with D3's dispersion, relaxed 32 placings, and has a work of separation of 1.05 J/m² for this one", "Rb₂PtC₂ ends, before relaxing and in one cell of its face, in Rb₂PtC₂, Rb₂PtC₂ at 2.7 Å", "SrIn₂P₂ ends, before relaxing and in one cell of its face, in In, P at 1.1 Å"], "other_endings": [], "bonding": "shortest distance across 2.44 Å (In–C, the film's atom first); contacts within 1.17 times their covalent radii and 0.7 Å of both atoms' shortest: In–C 2.1 per nm² at 2.44–2.49 Å, In–Pt 3.1 per nm² at 2.86–2.90 Å, In–Rb 10.4 per nm² at 3.37–3.78 Å", "structure": {"cell_A": [[-10.381, 0.0, 0.0], [-5.191, -9.27, 0.0], [0.0, 0.0, 64.0]], "symbols": "Rb Rb Pt C C Rb Rb Pt C C Rb Rb Pt C C Rb Rb Pt C C Rb Rb Pt C C Rb Rb Pt C C Rb Rb Pt C C Rb Rb Pt C C Rb Rb Pt C C Rb Rb Pt C C Rb Rb Pt C C Rb Rb Pt C C Rb Rb Pt C C Rb Rb Pt C C Rb Rb Pt C C Rb Rb Pt C C Rb Rb Pt C C Rb Rb Pt C C In P Sr P In In P Sr P In In P Sr P In In P Sr P In In P Sr P In In P Sr P In In P Sr P In In P Sr P In In P Sr P In In P Sr P In In P Sr P In In P Sr P In In P Sr P In In P Sr P In In P Sr P In In P Sr P In In P Sr P In In P Sr P In In P Sr P In In P Sr P In In P Sr P In", "substrate_atoms": 90, "positions_from_the_learned_potential_A": [[-6.81, -2.81, 7.68], [-8.69, -6.42, 7.67], [-10.36, -9.25, 7.97], [-7.13, -9.22, 7.97], [-3.2, -0.01, 7.97], [-6.64, -7.66, 10.49], [-8.93, -1.59, 10.48], [-10.36, -4.63, 10.2], [-7.13, -4.61, 10.23], [-8.39, -4.64, 10.23], [-6.66, -3.09, 13.04], [-8.91, -6.18, 13.04], [-10.38, -9.27, 13.04], [-7.15, -9.27, 13.04], [-8.42, -9.27, 13.04], [-6.66, -7.72, 15.71], [-8.91, -1.54, 15.71], [-10.38, -4.63, 15.71], [-7.15, -4.63, 15.71], [-8.42, -4.63, 15.71], [-6.66, -3.09, 18.39], [-8.91, -6.18, 18.39], [-10.38, -9.27, 18.39], [-7.15, -9.27, 18.39], [-8.42, -9.27, 18.39], [-6.66, -7.72, 21.06], [-8.91, -1.54, 21.06], [-10.38, -4.63, 21.06], [-7.15, -4.63, 21.06], [-8.42, -4.63, 21.06], [-6.66, -3.09, 23.74], [-8.91, -6.18, 23.74], [-10.38, -9.27, 23.74], [-7.15, -9.27, 23.74], [-8.42, -9.27, 23.74], [-6.64, -7.77, 26.44], [-9.0, -1.51, 26.49], [-10.39, -4.66, 26.26], [-7.16, -4.66, 26.28], [-8.43, -4.63, 26.27], [-6.81, -3.19, 28.92], [-8.91, -6.19, 28.86], [-5.38, -0.01, 29.58], [-2.17, -0.03, 29.4], [-3.44, -0.05, 29.42], [-1.62, -2.81, 7.68], [-13.88, -6.42, 7.67], [-15.55, -9.25, 7.97], [-12.32, -9.22, 7.97], [-8.39, -0.01, 7.97], [-11.83, -7.66, 10.49], [-3.73, -1.59, 10.48], [-5.17, -4.63, 10.2], [-12.32, -4.61, 10.23], [-3.2, -4.64, 10.23], [-11.85, -3.09, 13.04], [-3.72, -6.18, 13.04], [-5.19, -9.27, 13.04], [-12.34, -9.27, 13.04], [-13.61, -9.27, 13.04], [-11.85, -7.72, 15.71], [-3.72, -1.54, 15.71], [-5.19, -4.63, 15.71], [-12.34, -4.63, 15.71], [-3.23, -4.63, 15.71], [-11.85, -3.09, 18.39], [-3.72, -6.18, 18.39], [-5.19, -9.27, 18.39], [-12.34, -9.27, 18.39], [-13.61, -9.27, 18.39], [-11.85, -7.72, 21.06], [-3.72, -1.54, 21.06], [-5.19, -4.63, 21.06], [-12.34, -4.63, 21.06], [-3.23, -4.63, 21.06], [-11.85, -3.09, 23.74], [-3.72, -6.18, 23.74], [-5.19, -9.27, 23.74], [-12.34, -9.27, 23.74], [-13.61, -9.27, 23.74], [-11.78, -7.77, 26.46], [-3.88, -1.51, 26.5], [-5.2, -4.64, 26.28], [-12.36, -4.68, 26.27], [-3.23, -4.63, 26.29], [-11.9, -2.98, 28.76], [-3.82, -6.35, 28.81], [-0.19, -0.04, 29.48], [-12.51, -9.27, 29.37], [-8.59, -0.03, 29.34], [-5.14, -4.11, 56.33], [-5.86, -1.92, 55.07], [-7.32, -3.7, 53.12], [-5.08, -4.15, 51.08], [-5.8, -1.95, 49.9], [-5.8, -1.96, 47.12], [-5.07, -4.15, 45.94], [-7.31, -3.7, 43.95], [-5.83, -1.94, 41.96], [-5.11, -4.13, 40.78], [-5.11, -4.13, 38.0], [-5.84, -1.93, 36.83], [-7.36, -3.76, 34.75], [-5.1, -4.1, 32.85], [-5.66, -1.79, 31.8], [-4.4, -0.14, 56.33], [-10.31, -7.21, 55.07], [-11.77, -8.99, 53.12], [-4.34, -0.17, 51.08], [-10.25, -7.25, 49.9], [-10.25, -7.25, 47.12], [-4.33, -0.18, 45.94], [-11.76, -9.0, 43.95], [-10.28, -7.23, 41.96], [-4.37, -0.16, 40.78], [-4.37, -0.15, 38.0], [-10.28, -7.23, 36.83], [-11.77, -9.02, 34.84], [-4.18, -0.19, 33.05], [-10.32, -7.47, 31.76], [-11.82, -2.78, 56.33], [-2.15, -0.59, 55.07], [-3.61, -2.37, 53.12], [-11.75, -2.82, 51.08], [-2.09, -0.63, 49.9], [-2.09, -0.63, 47.12], [-11.75, -2.83, 45.94], [-3.6, -2.38, 43.95], [-2.13, -0.61, 41.96], [-11.78, -2.81, 40.78], [-11.79, -2.8, 38.0], [-2.13, -0.61, 36.83], [-3.57, -2.43, 34.85], [-11.68, -2.81, 32.8], [-1.94, -0.56, 31.77], [-5.88, -8.08, 56.33], [-6.6, -5.89, 55.07], [-8.06, -7.67, 53.12], [-5.82, -8.12, 51.08], [-6.54, -5.92, 49.9], [-6.54, -5.93, 47.12], [-5.82, -8.13, 45.94], [-8.05, -7.68, 43.95], [-6.57, -5.91, 41.96], [-5.85, -8.1, 40.78], [-5.85, -8.1, 38.0], [-6.58, -5.9, 36.83], [-8.02, -7.63, 34.88], [-5.79, -8.02, 32.94], [-6.48, -5.9, 31.41], [-8.11, -1.46, 56.33], [-14.01, -8.54, 55.07], [-10.28, -1.05, 53.12], [-8.04, -1.5, 51.08], [-13.96, -8.57, 49.9], [-13.95, -8.58, 47.12], [-8.04, -1.5, 45.94], [-10.27, -1.06, 43.95], [-13.99, -8.56, 41.96], [-8.08, -1.48, 40.78], [-8.08, -1.48, 38.0], [-13.99, -8.55, 36.83], [-10.26, -1.06, 34.82], [-8.02, -1.61, 32.8], [-14.06, -8.75, 31.72], [-12.56, -6.76, 56.33], [-2.89, -4.57, 55.07], [-4.35, -6.34, 53.12], [-12.49, -6.8, 51.08], [-2.83, -4.6, 49.9], [-2.83, -4.6, 47.12], [-12.49, -6.8, 45.94], [-4.34, -6.35, 43.95], [-2.87, -4.58, 41.96], [-12.52, -6.78, 40.78], [-12.53, -6.78, 38.0], [-2.87, -4.58, 36.83], [-4.33, -6.29, 34.8], [-12.59, -6.86, 32.7], [-2.88, -4.51, 31.47], [-8.85, -5.43, 56.33], [-9.56, -3.24, 55.07], [-11.03, -5.02, 53.12], [-8.78, -5.47, 51.08], [-9.51, -3.28, 49.9], [-9.51, -3.28, 47.12], [-8.78, -5.48, 45.94], [-11.01, -5.03, 43.95], [-9.54, -3.26, 41.96], [-8.82, -5.46, 40.78], [-8.82, -5.45, 38.0], [-9.54, -3.25, 36.83], [-11.03, -5.04, 34.7], [-8.81, -5.59, 32.74], [-9.5, -3.37, 31.35]], "relaxed_positions_A": [[-6.81, -2.81, 7.68], [-8.69, -6.42, 7.67], [-10.36, -9.25, 7.97], [-7.13, -9.22, 7.97], [-3.2, -0.01, 7.97], [-6.64, -7.66, 10.49], [-8.93, -1.59, 10.48], [-10.36, -4.63, 10.2], [-7.13, -4.61, 10.23], [-8.39, -4.64, 10.23], [-6.66, -3.09, 13.04], [-8.91, -6.18, 13.04], [-10.38, -9.27, 13.04], [-7.15, -9.27, 13.04], [-8.42, -9.27, 13.04], [-6.66, -7.72, 15.71], [-8.91, -1.54, 15.71], [-10.38, -4.63, 15.71], [-7.15, -4.63, 15.71], [-8.42, -4.63, 15.71], [-6.66, -3.09, 18.39], [-8.91, -6.18, 18.39], [-10.38, -9.27, 18.39], [-7.15, -9.27, 18.39], [-8.42, -9.27, 18.39], [-6.66, -7.72, 21.06], [-8.91, -1.54, 21.06], [-10.38, -4.63, 21.06], [-7.15, -4.63, 21.06], [-8.42, -4.63, 21.06], [-6.66, -3.09, 23.74], [-8.91, -6.18, 23.74], [-10.38, -9.27, 23.74], [-7.15, -9.27, 23.74], [-8.42, -9.27, 23.74], [-6.64, -7.75, 26.48], [-9.01, -1.55, 26.49], [-10.41, -4.68, 26.28], [-7.18, -4.65, 26.29], [-8.45, -4.64, 26.29], [-6.83, -3.17, 28.93], [-8.91, -6.16, 28.9], [-5.26, -0.02, 29.6], [-2.03, -0.03, 29.43], [-3.3, -0.08, 29.52], [-1.62, -2.81, 7.68], [-13.88, -6.42, 7.67], [-15.55, -9.25, 7.97], [-12.32, -9.22, 7.97], [-8.39, -0.01, 7.97], [-11.83, -7.66, 10.49], [-3.73, -1.59, 10.48], [-5.17, -4.63, 10.2], [-12.32, -4.61, 10.23], [-3.2, -4.64, 10.23], [-11.85, -3.09, 13.04], [-3.72, -6.18, 13.04], [-5.19, -9.27, 13.04], [-12.34, -9.27, 13.04], [-13.61, -9.27, 13.04], [-11.85, -7.72, 15.71], [-3.72, -1.54, 15.71], [-5.19, -4.63, 15.71], [-12.34, -4.63, 15.71], [-3.23, -4.63, 15.71], [-11.85, -3.09, 18.39], [-3.72, -6.18, 18.39], [-5.19, -9.27, 18.39], [-12.34, -9.27, 18.39], [-13.61, -9.27, 18.39], [-11.85, -7.72, 21.06], [-3.72, -1.54, 21.06], [-5.19, -4.63, 21.06], [-12.34, -4.63, 21.06], [-3.23, -4.63, 21.06], [-11.85, -3.09, 23.74], [-3.72, -6.18, 23.74], [-5.19, -9.27, 23.74], [-12.34, -9.27, 23.74], [-13.61, -9.27, 23.74], [-11.82, -7.77, 26.51], [-3.89, -1.51, 26.53], [-5.22, -4.62, 26.29], [-12.38, -4.68, 26.28], [-3.26, -4.61, 26.29], [-11.89, -2.98, 28.78], [-3.85, -6.31, 28.8], [-0.05, -0.02, 29.39], [-12.4, -9.23, 29.42], [-8.47, -0.0, 29.31], [-5.16, -4.11, 56.3], [-5.87, -1.92, 55.04], [-7.33, -3.7, 53.09], [-5.09, -4.15, 51.05], [-5.82, -1.96, 49.87], [-5.81, -1.96, 47.09], [-5.09, -4.16, 45.91], [-7.32, -3.71, 43.92], [-5.85, -1.94, 41.92], [-5.13, -4.14, 40.75], [-5.13, -4.13, 37.97], [-5.85, -1.93, 36.79], [-7.36, -3.76, 34.77], [-5.09, -4.12, 32.88], [-5.66, -1.86, 31.81], [-4.42, -0.14, 56.3], [-10.32, -7.22, 55.04], [-11.78, -9.0, 53.09], [-4.35, -0.18, 51.05], [-10.27, -7.25, 49.87], [-10.26, -7.26, 47.09], [-4.35, -0.18, 45.91], [-11.77, -9.01, 43.92], [-10.3, -7.24, 41.92], [-4.38, -0.16, 40.75], [-4.39, -0.16, 37.97], [-10.3, -7.23, 36.79], [-11.78, -9.02, 34.85], [-4.26, -0.17, 33.03], [-10.33, -7.41, 31.76], [-11.83, -2.79, 56.3], [-2.17, -0.6, 55.04], [-3.63, -2.38, 53.09], [-11.77, -2.83, 51.05], [-2.11, -0.63, 49.87], [-2.11, -0.64, 47.09], [-11.76, -2.83, 45.91], [-3.62, -2.38, 43.92], [-2.14, -0.62, 41.92], [-11.8, -2.81, 40.75], [-11.8, -2.81, 37.97], [-2.14, -0.61, 36.79], [-3.58, -2.43, 34.86], [-11.7, -2.8, 32.78], [-2.02, -0.57, 31.8], [-5.9, -8.09, 56.3], [-6.62, -5.89, 55.04], [-8.08, -7.67, 53.09], [-5.83, -8.12, 51.05], [-6.56, -5.93, 49.87], [-6.56, -5.93, 47.09], [-5.83, -8.13, 45.91], [-8.06, -7.68, 43.92], [-6.59, -5.91, 41.92], [-5.87, -8.11, 40.75], [-5.87, -8.1, 37.97], [-6.59, -5.91, 36.79], [-8.02, -7.64, 34.86], [-5.79, -8.05, 32.86], [-6.47, -5.89, 31.42], [-8.12, -1.46, 56.3], [-14.03, -8.54, 55.04], [-10.3, -1.05, 53.09], [-8.06, -1.5, 51.05], [-13.97, -8.58, 49.87], [-13.97, -8.58, 47.09], [-8.06, -1.51, 45.91], [-10.29, -1.06, 43.92], [-14.01, -8.56, 41.92], [-8.09, -1.49, 40.75], [-8.09, -1.48, 37.97], [-14.01, -8.56, 36.79], [-10.26, -1.07, 34.82], [-8.02, -1.61, 32.8], [-14.0, -8.75, 31.72], [-12.57, -6.76, 56.3], [-2.91, -4.57, 55.04], [-4.37, -6.35, 53.09], [-12.51, -6.8, 51.05], [-2.85, -4.6, 49.87], [-2.85, -4.61, 47.09], [-12.51, -6.81, 45.91], [-4.36, -6.36, 43.92], [-2.88, -4.59, 41.92], [-12.54, -6.78, 40.75], [-12.54, -6.78, 37.97], [-2.89, -4.58, 36.79], [-4.35, -6.31, 34.8], [-12.59, -6.85, 32.72], [-2.89, -4.52, 31.48], [-8.87, -5.44, 56.3], [-9.58, -3.25, 55.04], [-11.04, -5.02, 53.09], [-8.8, -5.48, 51.05], [-9.52, -3.28, 49.87], [-9.52, -3.29, 47.09], [-8.8, -5.48, 45.91], [-11.03, -5.03, 43.92], [-9.56, -3.26, 41.92], [-8.83, -5.46, 40.75], [-8.84, -5.46, 37.97], [-9.56, -3.26, 36.79], [-11.04, -5.04, 34.7], [-8.8, -5.58, 32.72], [-9.5, -3.35, 31.36]], "largest_force_eV_per_A": 0.052}, "notes_on_the_results": {"warnings": ["Alone, the slab of SrIn₂P₂ has states deep in its gap, as a face that isn't fully reconstructed does. Its bare levels, the dipole and the work may therefore be far from a real surface's, and so may the line-up where the crystals hardly bond."]}, "run_times": ["structure search with the learned potential PET-MAD and D3 (195 atoms): 340 s on 16 vCPUs (AMD EPYC).", "r²SCAN+rVV10 potentials and edges of a bulk crystal in our DFT code, 2 runs (5 to 10 atoms): 4 to 7 s each on 16 vCPUs (AMD EPYC, Intel Xeon).", "HSE06 band edges of a bulk crystal in our DFT code, 2 runs (5 to 10 atoms): 6 to 7 s each on 16 vCPUs (AMD EPYC).", "r²SCAN+rVV10 relaxation of a slab in our DFT code, 3 runs (90 to 195 atoms): 199 to 664 s each on 16 vCPUs (AMD EPYC, Intel Xeon).", "r²SCAN+rVV10 single point of a slab in our DFT code, 3 runs (90 to 195 atoms): 108 to 402 s each on 16 vCPUs (AMD EPYC, Intel Xeon)."]}